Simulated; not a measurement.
{"material": "Pc Ag₂ZnSiS₄(010) on Pmn2₁ Cu₂CdGeS₄(010)", "family": "junctions of semiconductors and insulators", "design": {"substrate": "Cu2CdGeS4", "film": "Ag2ZnSiS4", "fit": 1}, "method": "One abrupt interface between two stoichiometric slabs in vacuum, at 0 K, with the film strained to the substrate. Indices are on the axes of each space group's standard setting. Each crystal was relaxed beforehand in r²SCAN+rVV10 in VASP. The learned potential PET-MAD ranked its faces and endings, and with D3 chose the arrangement, and but for magnetic metals and some other magnets set the film's thinning and inner displacements and each slab's far face, which DFT holds as they are. r²SCAN+rVV10 in our DFT code (PAW, 480 eV, dipole correction) relaxed up to 6 Å on each side of the interface, and the same atoms of each slab alone, for up to three pairs of endings. The values are those of the pair with the highest work of separation less the cost of its two cuts, which is the potential's less what the bare slabs gain in DFT. Band edges are those of the unstrained bulk crystals in HSE06, plus any spin–orbit shift from r²SCAN in VASP, lined up by the atoms' potentials in each slab's middle, and followed to the interface along any field there.", "check_against_measurements": {"summary": "The valence offsets were compared with published measurements on 103 pairs, whatever face was measured, and the conduction offsets on 40, many of them derived from measured gaps. They were 0.91 and 0.93 eV off (root mean square). Half of the valence offsets were within 0.38 eV, but 19 missed by over 1 eV, and the worst by 3.9 eV. Sorted afterwards, those with a face that is said to be made neutral by a partly filled plane, or with a warning of a field, did no better than predicting no change, and those with a gap of over 6 eV were about 1.2 eV off. The work and the dipole are unchecked. About a fifth of the library was added after this comparison: most of its magnets, ordered alloys and semimetals, every crystal of over 24 atoms, and those with Pr, Nd or a noble gas.", "properties": {"valence offset": {"bar": "missed, with a mean error in a change of 0.92 eV, against a bar of 0.35 and 1.76 for predicting no change", "least_change_taken_as_resolved": "0.95 eV"}, "conduction offset": {"bar": "missed, with a mean error in a change of 0.70 eV, against a bar of 0.35 and 1.42 for predicting no change", "least_change_taken_as_resolved": "0.95 eV"}}}, "warnings": ["Nothing tests how far the two crystals would react in time, or whether this interface could be grown. Other faces, endings or oxygen contents can give very different values."], "substrate": {"formula": "Cu2CdGeS4", "space_group": "Pmn2_1", "lattice_lengths_A": [7.665, 6.509, 6.278], "face": "(010)", "cells_in_the_ending": 1, "outer_planes_before_relaxing": "Cu₂S₂, GeS at 1.0 Å, CdS at 1.2 Å", "on_the_relaxed_bare_face": "each element's outermost atom lies at a depth of 0.0 Å for S, 0.7 Å for Cu, 1.1 Å for Ge and 1.3 Å for Cd", "hse06_gap_eV": 1.7, "r2scan_rvv10_gap_without_spin_orbit_coupling_eV": 0.82, "spin_orbit_coupling_included": true, "bare_ionisation_energy_eV": 5.86, "bare_electron_affinity_eV": 4.16}, "film": {"formula": "Ag2ZnSiS4", "space_group": "Pc", "lattice_lengths_A": [6.402, 6.529, 10.095], "face": "(010)", "cells_in_the_ending": 1, "outer_planes_before_relaxing": "AgZnS₂, SiS at 1.0 Å, AgS at 1.3 Å", "on_the_relaxed_bare_face": "each element's outermost atom lies at a depth of 0.0 Å for S, 0.9 Å for Ag, 1.2 Å for Zn and 1.2 Å for Si", "note": "The lattice lengths are the unstrained crystal's, and the bare levels the strained film's.", "hse06_gap_eV": 2.98, "r2scan_rvv10_gap_without_spin_orbit_coupling_eV": 2.24, "spin_orbit_coupling_included": true, "bare_ionisation_energy_eV": 6.72, "bare_electron_affinity_eV": 3.74}, "fit": "1 cell of Ag₂ZnSiS₄(010) on 1 of Cu₂CdGeS₄(010), with [100] along [001], in 48.1 Å² and 112 atoms; the film is strained by −1.7% and −2.7% in the plane and +2.7% along its normal", "values": {"valence_offset_eV": -0.44, "conduction_offset_eV": 0.84, "work_of_separation_J_per_m2": 0.76, "shortest_distance_across_A": 2.29, "interface_dipole_eV": 0.42, "alignment": "straddling (type I), with the lower conduction edge in Cu₂CdGeS₄ and the higher valence edge in Cu₂CdGeS₄"}, "standard_errors": {}, "definitions": {"valence_offset_eV": "The film's valence edge less the substrate's.", "conduction_offset_eV": "The film's conduction edge less the substrate's.", "work_of_separation_J_per_m2": "The energy to part the interface into two relaxed slabs, with the film still strained.", "shortest_distance_across_A": "The shortest distance between an atom of the substrate and one of the film.", "interface_dipole_eV": "How far joining raises the film's levels against the substrate's, from where a common vacuum level puts them."}, "search": ["the learned potential PET-MAD, with D3's dispersion, relaxed 32 placings, and has a work of separation of 0.75 J/m² for this one", "Cu₂CdGeS₄ ends, before relaxing and in one cell of its face, in Cu₂S₂, GeS at 1.0 Å, CdS at 1.2 Å", "Ag₂ZnSiS₄ ends, before relaxing and in one cell of its face, in AgZnS₂, SiS at 1.0 Å, AgS at 1.3 Å"], "other_endings": [], "bonding": "shortest distance across 2.29 Å (S–Cu, the film's atom first); contacts within 1.17 times their covalent radii and 0.7 Å of both atoms' shortest: S–Cu 4.2 per nm² at 2.29–2.30 Å, Zn–S 2.1 per nm² at 2.40 Å, Ag–S 2.1 per nm² at 2.57 Å", "structure": {"cell_A": [[6.278, 0.0, 0.0], [0.0, 7.665, 0.0], [0.0, 0.0, 57.6]], "symbols": "S S Cu Cu S Ge Cd S S Cd Ge S Cu Cu S S S S Cu Cu S Ge Cd S S Cd Ge S Cu Cu S S S S Cu Cu S Ge Cd S S Cd Ge S Cu Cu S S S S Cu Cu S Ge Cd S S Cd Ge S Cu Cu S S S Ag S Zn S Si Ag S S Ag Si S Zn S Ag S S Ag S Zn S Si Ag S S Ag Si S Zn S Ag S S Ag S Zn S Si Ag S S Ag Si S Zn S Ag S", "substrate_atoms": 64, "positions_from_the_learned_potential_A": [[0.84, 1.77, 6.62], [0.84, 5.9, 6.62], [2.91, 1.89, 7.36], [2.91, 5.77, 7.37], [4.07, 7.66, 7.48], [0.05, 7.66, 7.7], [0.11, 3.83, 7.88], [3.81, 3.83, 7.97], [0.63, 0.0, 9.9], [3.18, 7.66, 9.91], [3.17, 3.83, 10.13], [0.94, 3.83, 10.29], [0.03, 1.89, 11.04], [0.03, 5.79, 11.04], [4.03, 2.06, 11.18], [4.03, 5.6, 11.18], [0.89, 1.77, 13.17], [0.89, 5.9, 13.17], [3.16, 1.92, 13.31], [3.16, 5.74, 13.31], [4.1, 0.0, 14.09], [0.06, 0.0, 14.26], [0.05, 3.83, 14.4], [3.78, 3.83, 14.42], [0.65, 0.0, 16.43], [3.19, 0.0, 16.45], [3.2, 3.83, 16.59], [0.96, 3.83, 16.77], [0.02, 1.91, 17.55], [0.02, 5.76, 17.55], [4.03, 2.06, 17.68], [4.03, 5.6, 17.68], [0.89, 1.77, 19.68], [0.89, 5.9, 19.68], [3.16, 1.92, 19.82], [3.16, 5.74, 19.82], [4.1, 0.0, 20.6], [0.06, 0.0, 20.77], [0.05, 3.83, 20.91], [3.78, 3.83, 20.93], [0.65, 0.0, 22.94], [3.19, 0.0, 22.96], [3.2, 3.83, 23.1], [0.96, 3.83, 23.28], [0.02, 1.91, 24.06], [0.02, 5.76, 24.06], [4.03, 2.06, 24.19], [4.03, 5.6, 24.19], [0.89, 1.76, 26.19], [0.87, 5.89, 26.18], [3.17, 1.95, 26.32], [3.14, 5.76, 26.3], [4.09, 0.01, 27.1], [0.05, 7.65, 27.27], [0.04, 3.82, 27.42], [3.77, 3.87, 27.41], [0.64, 7.63, 29.43], [3.17, 0.01, 29.45], [3.17, 3.82, 29.57], [0.94, 3.84, 29.78], [0.04, 1.88, 30.49], [0.03, 5.76, 30.62], [4.05, 2.08, 30.59], [4.03, 5.59, 30.7], [3.76, 5.46, 50.98], [5.95, 5.88, 50.03], [4.04, 2.03, 50.65], [6.11, 1.96, 49.82], [1.12, 3.79, 49.98], [3.26, 3.82, 49.8], [3.45, 7.46, 49.51], [0.9, 0.12, 49.06], [3.87, 3.88, 47.71], [0.13, 3.82, 47.6], [0.12, 7.62, 47.08], [4.28, 7.56, 47.08], [3.26, 5.64, 46.33], [0.93, 5.85, 46.25], [3.16, 2.0, 46.24], [0.68, 1.75, 46.07], [3.83, 5.55, 44.05], [0.01, 5.81, 43.89], [4.04, 2.08, 43.86], [0.06, 1.85, 43.83], [1.11, 3.73, 43.02], [3.23, 3.82, 42.96], [3.25, 7.64, 42.72], [0.75, 0.09, 42.49], [3.9, 3.92, 40.94], [0.11, 3.81, 40.7], [0.09, 7.65, 40.46], [4.25, 7.56, 40.4], [3.21, 5.69, 39.6], [0.9, 5.91, 39.56], [3.15, 1.99, 39.53], [0.69, 1.72, 39.38], [3.83, 5.55, 37.36], [0.01, 5.82, 37.18], [4.07, 2.08, 37.15], [0.1, 1.82, 37.1], [1.12, 3.73, 36.33], [3.24, 3.82, 36.27], [3.27, 7.63, 36.04], [0.77, 0.05, 35.76], [3.94, 3.99, 34.26], [0.18, 3.83, 33.99], [0.09, 0.02, 33.74], [4.24, 7.61, 33.7], [3.18, 5.73, 32.94], [0.88, 5.94, 32.76], [3.09, 2.06, 32.96], [0.66, 1.74, 32.68]], "relaxed_positions_A": [[0.84, 1.77, 6.62], [0.84, 5.9, 6.62], [2.91, 1.89, 7.36], [2.91, 5.77, 7.37], [4.07, 7.66, 7.48], [0.05, 7.66, 7.7], [0.11, 3.83, 7.88], [3.81, 3.83, 7.97], [0.63, 0.0, 9.9], [3.18, 7.66, 9.91], [3.17, 3.83, 10.13], [0.94, 3.83, 10.29], [0.03, 1.89, 11.04], [0.03, 5.79, 11.04], [4.03, 2.06, 11.18], [4.03, 5.6, 11.18], [0.89, 1.77, 13.17], [0.89, 5.9, 13.17], [3.16, 1.92, 13.31], [3.16, 5.74, 13.31], [4.1, 0.0, 14.09], [0.06, 0.0, 14.26], [0.05, 3.83, 14.4], [3.78, 3.83, 14.42], [0.65, 0.0, 16.43], [3.19, 0.0, 16.45], [3.2, 3.83, 16.59], [0.96, 3.83, 16.77], [0.02, 1.91, 17.55], [0.02, 5.76, 17.55], [4.03, 2.06, 17.68], [4.03, 5.6, 17.68], [0.89, 1.77, 19.68], [0.89, 5.9, 19.68], [3.16, 1.92, 19.82], [3.16, 5.74, 19.82], [4.1, 0.0, 20.6], [0.06, 0.0, 20.77], [0.05, 3.83, 20.91], [3.78, 3.83, 20.93], [0.65, 0.0, 22.94], [3.19, 0.0, 22.96], [3.2, 3.83, 23.1], [0.96, 3.83, 23.28], [0.02, 1.91, 24.06], [0.02, 5.76, 24.06], [4.03, 2.06, 24.19], [4.03, 5.6, 24.19], [0.89, 1.76, 26.19], [0.88, 5.89, 26.18], [3.17, 1.95, 26.33], [3.14, 5.77, 26.3], [4.09, 0.01, 27.11], [0.05, 7.66, 27.28], [0.04, 3.82, 27.42], [3.77, 3.88, 27.42], [0.64, 7.63, 29.44], [3.16, -0.01, 29.47], [3.17, 3.81, 29.57], [0.94, 3.83, 29.78], [0.03, 1.88, 30.5], [0.04, 5.75, 30.63], [4.05, 2.07, 30.6], [4.03, 5.58, 30.71], [3.77, 5.46, 50.99], [5.96, 5.88, 50.04], [4.05, 2.03, 50.66], [6.11, 1.96, 49.83], [1.12, 3.79, 49.99], [3.27, 3.82, 49.81], [3.46, 7.46, 49.52], [0.9, 0.12, 49.07], [3.88, 3.88, 47.72], [0.14, 3.82, 47.61], [0.13, 7.62, 47.09], [4.28, 7.56, 47.09], [3.26, 5.64, 46.34], [0.94, 5.85, 46.25], [3.16, 2.0, 46.25], [0.69, 1.75, 46.08], [3.83, 5.55, 44.05], [0.02, 5.81, 43.89], [4.04, 2.08, 43.87], [0.07, 1.85, 43.83], [1.12, 3.72, 43.02], [3.23, 3.82, 42.97], [3.26, 7.64, 42.72], [0.76, 0.09, 42.49], [3.9, 3.92, 40.94], [0.12, 3.81, 40.71], [0.09, 7.65, 40.47], [4.26, 7.56, 40.41], [3.21, 5.69, 39.6], [0.91, 5.91, 39.56], [3.15, 1.98, 39.54], [0.69, 1.72, 39.38], [3.84, 5.56, 37.37], [0.02, 5.8, 37.19], [4.06, 2.08, 37.16], [0.1, 1.82, 37.11], [1.12, 3.72, 36.33], [3.24, 3.83, 36.28], [3.27, 7.64, 36.05], [0.77, 0.05, 35.77], [3.93, 3.99, 34.27], [0.17, 3.86, 33.99], [0.09, 0.03, 33.75], [4.24, 7.61, 33.72], [3.18, 5.73, 32.95], [0.88, 5.95, 32.76], [3.09, 2.04, 32.98], [0.66, 1.76, 32.69]], "largest_force_eV_per_A": 0.012}, "run_times": ["structure search with the learned potential PET-MAD and D3 (112 atoms): 149 s on 16 vCPUs (Intel Xeon).", "r²SCAN+rVV10 potentials and edges of a bulk crystal in our DFT code, 2 runs (16 atoms): 12 to 14 s each on 16 vCPUs (AMD EPYC).", "HSE06 band edges of a bulk crystal in our DFT code, 2 runs (16 atoms): 9 to 14 s each on 16 vCPUs (AMD EPYC).", "r²SCAN+rVV10 relaxation of a slab in our DFT code, 3 runs (48 to 112 atoms): 38 to 217 s each on 16 vCPUs (AMD EPYC, Intel Xeon).", "r²SCAN+rVV10 single point of a slab in our DFT code, 3 runs (48 to 112 atoms): 47 to 160 s each on 16 vCPUs (AMD EPYC, Intel Xeon)."]}